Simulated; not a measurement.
{"material": "P-3m1 Ba₅Nb₄O₁₅(0001) on R-3 MgPdF₆(0001)", "family": "junctions of semiconductors and insulators", "design": {"substrate": "MgPdF6", "film": "Ba5Nb4O15", "fit": 1}, "method": "One abrupt interface between two stoichiometric slabs in vacuum, at 0 K, with the film strained to the substrate. Indices are on the axes of each space group's standard setting. Each crystal was relaxed beforehand in r²SCAN+rVV10 in VASP. The learned potential PET-MAD ranked its faces and endings, and with D3 chose the arrangement, and but for magnetic metals and some other magnets set the film's thinning and inner displacements and each slab's far face, which DFT holds as they are. r²SCAN+rVV10 in our DFT code (PAW, 480 eV, dipole correction) relaxed up to 6 Å on each side of the interface, and the same atoms of each slab alone, for up to three pairs of endings. The values are those of the pair with the highest work of separation less the cost of its two cuts, which is the potential's less what the bare slabs gain in DFT. Band edges are those of the unstrained bulk crystals in HSE06, plus any spin–orbit shift from r²SCAN in VASP, lined up by the atoms' potentials in each slab's middle, and followed to the interface along any field there.", "check_against_measurements": {"summary": "The valence offsets were compared with published measurements on 103 pairs, whatever face was measured, and the conduction offsets on 40, many of them derived from measured gaps. They were 0.91 and 0.93 eV off (root mean square). Half of the valence offsets were within 0.38 eV, but 19 missed by over 1 eV, and the worst by 3.9 eV. Sorted afterwards, those with a face that is said to be made neutral by a partly filled plane, or with a warning of a field, did no better than predicting no change, and those with a gap of over 6 eV were about 1.2 eV off. The work and the dipole are unchecked. About a fifth of the library was added after this comparison: most of its magnets, ordered alloys and semimetals, every crystal of over 24 atoms, and those with Pr, Nd or a noble gas.", "properties": {"valence offset": {"bar": "missed, with a mean error in a change of 0.92 eV, against a bar of 0.35 and 1.76 for predicting no change", "least_change_taken_as_resolved": "0.95 eV"}, "conduction offset": {"bar": "missed, with a mean error in a change of 0.70 eV, against a bar of 0.35 and 1.42 for predicting no change", "least_change_taken_as_resolved": "0.95 eV"}}}, "known_limit": "Our DFT code often warns that a k-mesh, which is shifted off Γ, lacks the crystal's symmetry. For 107 bulk crystals with that warning, the HSE06 gaps were within 0.1 eV of VASP's. Its effect on the slabs is untested.", "warnings": ["Nothing tests how far the two crystals would react in time, or whether this interface could be grown. Other faces, endings or oxygen contents can give very different values."], "caution": "Some of these results are doubtful; see the notes after them.", "substrate": {"formula": "MgPdF6", "space_group": "R-3", "lattice_lengths_A": [4.859, 4.859, 13.521], "face": "(0001)", "cells_in_the_ending": 2, "outer_planes_before_relaxing": "Mg, F₆ at 1.1 Å, Pd₂ at 2.3 Å", "on_the_relaxed_bare_face": "each element's outermost atom lies at a depth of 0.0 Å for F, 1.0 Å for Mg and 1.2 Å for Pd", "hse06_gap_eV": 4.24, "r2scan_rvv10_gap_without_spin_orbit_coupling_eV": 2.47, "spin_orbit_coupling_included": true, "bare_ionisation_energy_eV": 11.91, "bare_electron_affinity_eV": 7.67}, "film": {"formula": "Ba5Nb4O15", "space_group": "P-3m1", "lattice_lengths_A": [5.789, 5.789, 11.753], "face": "(0001)", "cells_in_the_ending": 1, "outer_planes_before_relaxing": "Ba, O₃ at 0.5 Å, Nb at 1.3 Å, BaO₃ at 2.7 Å", "on_the_relaxed_bare_face": "each element's outermost atom lies at a depth of 0.0 Å for Ba, 0.3 Å for O and 1.2 Å for Nb", "note": "The lattice lengths are the unstrained crystal's, and the bare levels the strained film's.", "hse06_gap_eV": 4.1, "r2scan_rvv10_gap_without_spin_orbit_coupling_eV": 3.18, "spin_orbit_coupling_included": true, "bare_ionisation_energy_eV": 5.48, "bare_electron_affinity_eV": 1.38}, "fit": "3 cells of Ba₅Nb₄O₁₅(0001) on 4 of MgPdF₆(0001), with [01-10] along [1-210], in 81.8 Å² and 272 atoms; the film is strained by −3.1% and −3.1% in the plane and +2.8% along its normal", "values": {"valence_offset_eV": 1.47, "conduction_offset_eV": 1.33, "work_of_separation_J_per_m2": 1.62, "shortest_distance_across_A": 2.01, "interface_dipole_eV": -4.96, "alignment": "staggered (type II), with the lower conduction edge in MgPdF₆ and the higher valence edge in Ba₅Nb₄O₁₅"}, "standard_errors": {}, "definitions": {"valence_offset_eV": "The film's valence edge less the substrate's.", "conduction_offset_eV": "The film's conduction edge less the substrate's.", "work_of_separation_J_per_m2": "The energy to part the interface into two relaxed slabs, with the film still strained.", "shortest_distance_across_A": "The shortest distance between an atom of the substrate and one of the film.", "interface_dipole_eV": "How far joining raises the film's levels against the substrate's, from where a common vacuum level puts them."}, "search": ["the learned potential PET-MAD, with D3's dispersion, relaxed 32 placings, and has a work of separation of 1.73 J/m² for this one", "MgPdF₆(0001) is made neutral by a partly filled outer plane, and ends, before relaxing and in 2 cells of its face, in Mg, F₆ at 1.1 Å, Pd₂ at 2.3 Å", "Ba₅Nb₄O₁₅ ends, before relaxing and in one cell of its face, in Ba, O₃ at 0.5 Å, Nb at 1.3 Å, BaO₃ at 2.7 Å"], "other_endings": [], "bonding": "shortest distance across 2.01 Å (O–Mg, the film's atom first); contacts within 1.17 times their covalent radii and 0.7 Å of both atoms' shortest: O–Mg 7.3 per nm² at 2.01–2.05 Å, Ba–F 11.0 per nm² at 2.51–2.75 Å", "structure": {"cell_A": [[-9.718, 0.0, 0.0], [4.859, -8.416, 0.0], [0.0, 0.0, 53.76]], "symbols": "Mg F F F F F F Pd Pd F F F F F F Mg Mg F F F F F F Pd Pd F F F F F F Mg Mg F F F F F F Pd Pd F F F F F F Mg Mg F F F F F F Pd Pd F F F F F F Mg Mg F F F F F F Pd Pd F F F F F F Mg Mg F F F F F F Pd Pd F F F F F F Mg Mg F F F F F F Pd Pd F F F F F F Mg Mg F F F F F F Pd Pd F F F F F F Mg Ba O O O Nb Ba O O O Nb Ba O O O Nb O O O Ba Nb O O O Ba Ba O O O Nb Ba O O O Nb Ba O O O Nb O O O Ba Nb O O O Ba Ba O O O Nb Ba O O O Nb Ba O O O Nb O O O Ba Nb O O O Ba Ba O O O Nb Ba O O O Nb Ba O O O Nb O O O Ba Nb O O O Ba Ba O O O Nb Ba O O O Nb Ba O O O Nb O O O Ba Nb O O O Ba Ba O O O Nb Ba O O O Nb Ba O O O Nb O O O Ba Nb O O O Ba", "substrate_atoms": 128, "positions_from_the_learned_potential_A": [[-2.39, -6.98, 7.6], [-1.55, -2.66, 6.67], [-1.44, -5.64, 6.64], [0.85, -4.22, 6.72], [-4.11, -6.98, 6.67], [3.22, -5.7, 6.68], [-4.26, -4.33, 6.61], [0.13, -5.56, 7.74], [-4.99, -5.69, 7.74], [-0.82, -4.3, 8.93], [-0.8, -1.36, 8.93], [-3.24, -2.84, 8.8], [-5.69, -4.19, 8.82], [-3.27, -5.65, 8.81], [-5.66, -7.0, 8.96], [-2.39, -4.2, 10.06], [-0.03, -0.01, 10.1], [0.82, -4.13, 11.2], [-1.56, -2.85, 11.2], [0.74, -1.43, 11.2], [-4.04, -4.13, 11.2], [-3.99, -7.06, 11.2], [-1.69, -5.64, 11.2], [0.0, -2.81, 12.32], [-2.43, -7.01, 12.32], [-0.82, -1.48, 13.43], [1.56, -2.76, 13.43], [-0.74, -4.18, 13.43], [-3.25, -5.69, 13.43], [-3.3, -2.76, 13.43], [-5.59, -4.18, 13.43], [0.0, -5.61, 14.57], [-4.86, -5.61, 14.57], [-6.47, -5.53, 15.71], [0.87, -4.26, 15.71], [-4.12, -7.04, 15.71], [-1.61, -5.53, 15.71], [-3.99, -4.26, 15.71], [-1.69, -2.84, 15.71], [-4.86, -8.42, 16.82], [-2.43, -4.21, 16.82], [1.62, -2.89, 17.94], [-5.74, -4.17, 17.97], [-0.77, -1.37, 17.93], [-3.25, -2.88, 17.95], [-0.88, -4.19, 17.96], [-3.15, -5.57, 17.97], [-0.03, -2.81, 19.02], [-2.39, -7.01, 19.08], [-4.06, -6.93, 20.23], [-6.37, -5.68, 20.35], [-4.07, -4.25, 20.25], [-1.69, -2.72, 20.21], [-1.52, -5.66, 20.36], [0.7, -4.24, 20.23], [-4.78, -5.63, 21.41], [0.07, -5.58, 21.41], [-5.34, -4.25, 22.68], [-3.2, -5.53, 22.59], [-5.48, -6.88, 22.65], [-0.69, -4.36, 22.64], [-0.81, -1.39, 22.35], [-3.06, -2.72, 22.72], [-3.73, -4.14, 23.95], [-4.82, -2.77, 7.6], [0.88, -6.87, 6.67], [-3.87, -1.43, 6.64], [-1.58, -0.01, 6.72], [-6.54, -2.77, 6.67], [0.79, -1.5, 6.68], [-6.69, -0.12, 6.61], [-2.3, -1.35, 7.74], [-7.42, -1.48, 7.74], [-3.24, -0.09, 8.93], [1.63, -5.57, 8.93], [-0.81, -7.05, 8.8], [-3.26, -8.4, 8.82], [-5.7, -1.44, 8.81], [-8.09, -2.79, 8.96], [0.04, -8.41, 10.06], [2.4, -4.22, 10.1], [3.25, -8.34, 11.2], [0.87, -7.06, 11.2], [3.17, -5.64, 11.2], [-1.61, -8.34, 11.2], [-6.42, -2.85, 11.2], [-4.12, -1.43, 11.2], [2.43, -7.01, 12.32], [-4.86, -2.81, 12.32], [1.61, -5.69, 13.43], [3.99, -6.96, 13.43], [1.69, -8.39, 13.43], [-5.68, -1.48, 13.43], [-0.87, -6.96, 13.43], [-3.17, -8.39, 13.43], [-2.43, -1.4, 14.57], [-7.29, -1.4, 14.57], [-8.9, -1.32, 15.71], [-1.56, -0.05, 15.71], [-6.55, -2.84, 15.71], [-4.04, -1.32, 15.71], [-6.42, -0.05, 15.71], [0.74, -7.04, 15.71], [-7.29, -4.21, 16.82], [0.0, -8.42, 16.82], [4.05, -7.09, 17.95], [-3.29, -8.35, 17.93], [1.69, -5.56, 17.97], [-0.79, -7.08, 17.95], [1.55, -8.37, 17.96], [-5.6, -1.36, 17.97], [2.44, -7.0, 19.06], [-4.86, -2.81, 19.09], [-6.43, -2.76, 20.32], [-8.8, -1.42, 20.02], [-1.66, -8.4, 20.32], [0.88, -6.92, 20.27], [-4.06, -1.46, 20.35], [-1.72, -0.08, 20.21], [-7.38, -1.4, 21.3], [-2.43, -1.41, 21.36], [-8.33, -0.09, 22.29], [-6.1, -1.36, 22.75], [1.45, -2.75, 22.3], [-3.09, -0.09, 22.72], [1.65, -5.64, 22.61], [-0.44, -6.98, 22.68], [1.14, -7.05, 23.95], [-8.6, -1.39, 47.15], [-1.27, -8.39, 46.77], [-3.74, -7.04, 46.76], [-1.34, -5.57, 46.77], [-5.36, -7.0, 45.91], [-2.12, -7.0, 44.64], [-9.41, -0.0, 44.39], [-6.99, -1.38, 44.4], [0.32, -2.79, 44.39], [-8.6, -1.39, 43.34], [-5.36, -7.0, 42.08], [-0.5, -7.0, 42.08], [-2.93, -8.4, 42.08], [-7.79, -2.79, 42.08], [-2.12, -7.0, 40.81], [-1.31, -8.4, 39.77], [-3.74, -7.0, 39.77], [-1.32, -5.6, 39.77], [-8.6, -1.39, 39.56], [-5.36, -7.0, 38.27], [-9.43, -0.0, 37.41], [-6.98, -1.37, 37.4], [0.33, -2.8, 37.41], [-2.12, -7.0, 36.87], [-8.6, -1.39, 35.21], [-1.29, -8.39, 34.67], [-3.74, -7.02, 34.67], [-1.33, -5.59, 34.67], [-5.36, -7.0, 33.81], [-2.12, -7.0, 32.52], [-4.55, -8.41, 32.31], [-6.98, -1.39, 32.31], [0.31, -2.79, 32.31], [-8.6, -1.39, 31.26], [-5.36, -7.0, 30.0], [-0.5, -7.0, 30.0], [-2.93, -8.4, 30.0], [-7.79, -2.79, 30.0], [-2.13, -7.01, 28.69], [-1.28, -8.4, 27.72], [-3.75, -6.96, 27.71], [-1.3, -5.58, 27.7], [-8.61, -1.39, 27.47], [-5.4, -6.89, 26.14], [-4.57, -8.36, 25.46], [-6.97, -1.39, 25.48], [0.28, -2.84, 25.46], [-2.41, -7.47, 24.22], [1.12, -7.0, 47.15], [-6.13, -5.58, 46.77], [1.12, -4.23, 46.76], [-6.2, -2.77, 46.77], [-0.5, -4.2, 45.91], [-6.98, -4.2, 44.64], [0.31, -5.61, 44.39], [2.73, -6.99, 44.4], [0.32, -8.4, 44.39], [1.12, -7.0, 43.34], [-0.5, -4.2, 42.08], [-5.36, -4.19, 42.08], [1.93, -5.6, 42.08], [1.93, -8.4, 42.08], [-6.98, -4.2, 40.81], [-6.17, -5.59, 39.77], [1.12, -4.2, 39.77], [-6.17, -2.79, 39.77], [1.12, -7.0, 39.56], [-0.5, -4.2, 38.27], [0.29, -5.61, 37.41], [2.74, -6.98, 37.4], [0.33, -8.41, 37.41], [-6.98, -4.19, 36.87], [1.12, -7.0, 35.21], [-6.15, -5.59, 34.67], [1.12, -4.21, 34.67], [-6.19, -2.79, 34.67], [-0.5, -4.2, 33.81], [-6.98, -4.2, 32.52], [0.31, -5.6, 32.31], [2.74, -7.0, 32.31], [0.31, -8.4, 32.31], [1.12, -7.0, 31.26], [-0.5, -4.2, 30.0], [-5.36, -4.19, 30.0], [1.93, -5.6, 30.0], [1.93, -8.4, 30.0], [-6.99, -4.18, 28.69], [-6.16, -5.61, 27.69], [1.11, -4.23, 27.71], [-6.14, -2.8, 27.71], [1.12, -7.0, 27.49], [-0.54, -4.31, 26.14], [0.37, -5.62, 25.25], [2.71, -7.02, 25.25], [0.29, -8.37, 25.26], [-7.25, -3.75, 24.28], [-3.74, -4.2, 47.15], [-1.27, -2.77, 46.77], [-3.74, -1.43, 46.76], [3.51, -8.38, 46.77], [-5.36, -1.39, 45.91], [-2.12, -1.39, 44.64], [-4.55, -2.81, 44.39], [-2.13, -4.19, 44.4], [-4.54, -5.59, 44.39], [-3.74, -4.2, 43.34], [-5.36, -1.39, 42.08], [-0.5, -1.39, 42.08], [-2.93, -2.79, 42.08], [-2.93, -5.6, 42.08], [-2.12, -1.39, 40.81], [-1.31, -2.79, 39.77], [-3.74, -1.39, 39.77], [3.54, -8.4, 39.77], [-3.74, -4.2, 39.56], [-5.36, -1.39, 38.27], [-4.57, -2.81, 37.41], [-2.12, -4.17, 37.4], [-4.53, -5.61, 37.41], [-2.12, -1.39, 36.87], [-3.74, -4.2, 35.21], [-1.29, -2.78, 34.67], [-3.74, -1.41, 34.67], [3.53, -8.4, 34.67], [-5.36, -1.39, 33.81], [-2.12, -1.39, 32.52], [-4.55, -2.8, 32.31], [-2.12, -4.19, 32.31], [-4.55, -5.6, 32.31], [-3.74, -4.2, 31.26], [-5.36, -1.39, 30.0], [-0.5, -1.39, 30.0], [-2.93, -2.79, 30.0], [-2.93, -5.6, 30.0], [-2.11, -1.39, 28.69], [-1.34, -2.81, 27.7], [-3.76, -1.39, 27.69], [3.52, -8.38, 27.69], [-3.74, -4.19, 27.48], [-5.29, -1.38, 26.16], [-4.56, -2.81, 25.25], [-2.15, -4.18, 25.25], [-4.51, -5.56, 25.25], [-1.77, -1.39, 24.64]], "relaxed_positions_A": [[-2.39, -6.98, 7.6], [-1.55, -2.66, 6.67], [-1.44, -5.64, 6.64], [0.85, -4.22, 6.72], [-4.11, -6.98, 6.67], [3.22, -5.7, 6.68], [-4.26, -4.33, 6.61], [0.13, -5.56, 7.74], [-4.99, -5.69, 7.74], [-0.82, -4.3, 8.93], [-0.8, -1.36, 8.93], [-3.24, -2.84, 8.8], [-5.69, -4.19, 8.82], [-3.27, -5.65, 8.81], [-5.66, -7.0, 8.96], [-2.39, -4.2, 10.06], [-0.03, -0.01, 10.1], [0.82, -4.13, 11.2], [-1.56, -2.85, 11.2], [0.74, -1.43, 11.2], [-4.04, -4.13, 11.2], [-3.99, -7.06, 11.2], [-1.69, -5.64, 11.2], [0.0, -2.81, 12.32], [-2.43, -7.01, 12.32], [-0.82, -1.48, 13.43], [1.56, -2.76, 13.43], [-0.74, -4.18, 13.43], [-3.25, -5.69, 13.43], [-3.3, -2.76, 13.43], [-5.59, -4.18, 13.43], [0.0, -5.61, 14.57], [-4.86, -5.61, 14.57], [-6.47, -5.53, 15.71], [0.87, -4.26, 15.71], [-4.12, -7.04, 15.71], [-1.61, -5.53, 15.71], [-3.99, -4.26, 15.71], [-1.69, -2.84, 15.71], [-4.86, -8.42, 16.82], [-2.43, -4.21, 16.82], [1.61, -2.9, 17.94], [-5.74, -4.16, 17.95], [-0.76, -1.37, 17.92], [-3.25, -2.88, 17.94], [-0.89, -4.17, 17.95], [-3.15, -5.58, 17.95], [-0.02, -2.8, 19.08], [-2.4, -7.02, 19.1], [-4.07, -6.94, 20.21], [-6.37, -5.67, 20.31], [-4.06, -4.25, 20.22], [-1.69, -2.72, 20.22], [-1.52, -5.66, 20.31], [0.71, -4.25, 20.22], [-4.79, -5.62, 21.37], [0.06, -5.6, 21.38], [-5.37, -4.25, 22.62], [-3.23, -5.53, 22.53], [-5.51, -6.89, 22.56], [-0.73, -4.36, 22.56], [-0.83, -1.38, 22.37], [-3.07, -2.72, 22.66], [-3.76, -4.14, 23.92], [-4.82, -2.77, 7.6], [0.88, -6.87, 6.67], [-3.87, -1.43, 6.64], [-1.58, -0.01, 6.72], [-6.54, -2.77, 6.67], [0.79, -1.5, 6.68], [-6.69, -0.12, 6.61], [-2.3, -1.35, 7.74], [-7.42, -1.48, 7.74], [-3.24, -0.09, 8.93], [1.63, -5.57, 8.93], [-0.81, -7.05, 8.8], [-3.26, -8.4, 8.82], [-5.7, -1.44, 8.81], [-8.09, -2.79, 8.96], [0.04, -8.41, 10.06], [2.4, -4.22, 10.1], [3.25, -8.34, 11.2], [0.87, -7.06, 11.2], [3.17, -5.64, 11.2], [-1.61, -8.34, 11.2], [-6.42, -2.85, 11.2], [-4.12, -1.43, 11.2], [2.43, -7.01, 12.32], [-4.86, -2.81, 12.32], [1.61, -5.69, 13.43], [3.99, -6.96, 13.43], [1.69, -8.39, 13.43], [-5.68, -1.48, 13.43], [-0.87, -6.96, 13.43], [-3.17, -8.39, 13.43], [-2.43, -1.4, 14.57], [-7.29, -1.4, 14.57], [-8.9, -1.32, 15.71], [-1.56, -0.05, 15.71], [-6.55, -2.84, 15.71], [-4.04, -1.32, 15.71], [-6.42, -0.05, 15.71], [0.74, -7.04, 15.71], [-7.29, -4.21, 16.82], [0.0, -8.42, 16.82], [4.05, -7.1, 17.95], [-3.3, -8.35, 17.92], [1.7, -5.57, 17.95], [-0.8, -7.09, 17.94], [1.55, -8.37, 17.94], [-5.59, -1.36, 17.95], [2.45, -7.01, 19.09], [-4.85, -2.8, 19.12], [-6.44, -2.76, 20.28], [-8.81, -1.42, 20.07], [-1.65, -8.41, 20.28], [0.87, -6.94, 20.24], [-4.04, -1.45, 20.33], [-1.72, -0.08, 20.22], [-7.34, -1.4, 21.31], [-2.42, -1.41, 21.37], [-8.25, -0.09, 22.32], [-5.99, -1.36, 22.64], [1.53, -2.76, 22.32], [-3.1, -0.1, 22.66], [1.62, -5.64, 22.55], [-0.48, -7.0, 22.61], [1.1, -7.06, 23.93], [-8.64, -1.4, 47.06], [-1.3, -8.39, 46.68], [-3.78, -7.04, 46.68], [-1.38, -5.58, 46.68], [-5.4, -7.01, 45.83], [-2.16, -7.01, 44.56], [-9.45, -0.01, 44.31], [-7.03, -1.38, 44.31], [0.29, -2.79, 44.31], [-8.63, -1.4, 43.25], [-5.4, -7.01, 41.99], [-0.53, -7.0, 41.99], [-2.96, -8.41, 41.99], [-7.82, -2.8, 41.99], [-2.16, -7.0, 40.73], [-1.34, -8.4, 39.68], [-3.77, -7.01, 39.68], [-1.35, -5.6, 39.68], [-8.64, -1.39, 39.48], [-5.4, -7.0, 38.18], [-9.46, -0.0, 37.32], [-7.02, -1.37, 37.32], [0.29, -2.81, 37.32], [-2.16, -7.0, 36.78], [-8.64, -1.4, 35.13], [-1.33, -8.4, 34.59], [-3.77, -7.02, 34.58], [-1.36, -5.59, 34.59], [-5.4, -7.01, 33.72], [-2.16, -7.01, 32.43], [-4.59, -8.41, 32.22], [-7.02, -1.39, 32.22], [0.28, -2.8, 32.22], [-8.64, -1.39, 31.18], [-5.4, -7.01, 29.92], [-0.53, -7.0, 29.92], [-2.96, -8.41, 29.92], [-7.82, -2.8, 29.91], [-2.17, -7.02, 28.64], [-1.32, -8.4, 27.62], [-3.78, -6.97, 27.62], [-1.33, -5.59, 27.61], [-8.64, -1.39, 27.42], [-5.43, -6.89, 26.09], [-4.61, -8.36, 25.39], [-7.0, -1.39, 25.39], [0.25, -2.85, 25.39], [-2.4, -7.39, 24.35], [1.08, -7.01, 47.06], [-6.16, -5.58, 46.68], [1.08, -4.24, 46.68], [-6.24, -2.77, 46.68], [-0.54, -4.2, 45.83], [-7.02, -4.2, 44.56], [0.27, -5.62, 44.31], [2.69, -6.99, 44.31], [0.29, -8.4, 44.31], [1.08, -7.01, 43.25], [-0.54, -4.2, 41.99], [-5.39, -4.2, 41.99], [1.9, -5.6, 41.99], [1.89, -8.41, 41.99], [-7.02, -4.2, 40.73], [-6.2, -5.6, 39.68], [1.09, -4.2, 39.68], [-6.21, -2.8, 39.68], [1.08, -7.01, 39.48], [-0.54, -4.2, 38.18], [0.26, -5.61, 37.32], [2.7, -6.98, 37.32], [0.29, -8.42, 37.32], [-7.02, -4.2, 36.78], [1.08, -7.01, 35.13], [-6.19, -5.59, 34.59], [1.09, -4.22, 34.58], [-6.22, -2.79, 34.59], [-0.54, -4.2, 33.72], [-7.02, -4.2, 32.43], [0.27, -5.6, 32.22], [2.7, -7.0, 32.22], [0.28, -8.41, 32.22], [1.08, -7.0, 31.18], [-0.54, -4.2, 29.92], [-5.39, -4.2, 29.92], [1.9, -5.6, 29.92], [1.89, -8.41, 29.91], [-7.03, -4.19, 28.64], [-6.19, -5.61, 27.61], [1.08, -4.24, 27.62], [-6.18, -2.81, 27.62], [1.09, -7.01, 27.46], [-0.58, -4.32, 26.09], [0.31, -5.64, 25.17], [2.68, -7.01, 25.17], [0.26, -8.39, 25.18], [-7.25, -3.83, 24.38], [-3.78, -4.2, 47.06], [-1.3, -2.78, 46.68], [-3.78, -1.43, 46.68], [3.48, -8.38, 46.68], [-5.4, -1.4, 45.83], [-2.16, -1.4, 44.56], [-4.59, -2.81, 44.31], [-2.17, -4.19, 44.31], [-4.57, -5.6, 44.31], [-3.78, -4.2, 43.25], [-5.4, -1.39, 41.99], [-0.53, -1.39, 41.99], [-2.96, -2.8, 41.99], [-2.96, -5.6, 41.99], [-2.16, -1.39, 40.73], [-1.34, -2.79, 39.68], [-3.77, -1.4, 39.68], [3.51, -8.41, 39.68], [-3.78, -4.2, 39.48], [-5.4, -1.39, 38.18], [-4.6, -2.81, 37.32], [-2.16, -4.18, 37.32], [-4.56, -5.61, 37.32], [-2.16, -1.39, 36.78], [-3.78, -4.2, 35.13], [-1.33, -2.79, 34.59], [-3.77, -1.41, 34.58], [3.5, -8.4, 34.59], [-5.4, -1.39, 33.72], [-2.16, -1.4, 32.43], [-4.59, -2.8, 32.22], [-2.16, -4.2, 32.22], [-4.58, -5.6, 32.22], [-3.78, -4.2, 31.18], [-5.4, -1.39, 29.92], [-0.53, -1.39, 29.92], [-2.96, -2.8, 29.92], [-2.96, -5.6, 29.91], [-2.14, -1.39, 28.64], [-1.38, -2.81, 27.6], [-3.78, -1.39, 27.6], [3.48, -8.4, 27.6], [-3.77, -4.2, 27.46], [-5.33, -1.39, 26.11], [-4.6, -2.82, 25.18], [-2.18, -4.19, 25.17], [-4.54, -5.57, 25.17], [-1.85, -1.4, 24.74]], "largest_force_eV_per_A": 0.07}, "notes_on_the_results": {"warnings": ["Alone, the slab of MgPdF₆ has states deep in its gap, as a face that isn't fully reconstructed does. Its bare levels, the dipole and the work may therefore be far from a real surface's, and so may the line-up where the crystals hardly bond.", "In the slab of Ba₅Nb₄O₁₅, the elements' potentials have shifted from the bulk's by amounts that differ by 0.27 eV, and their mean places its edges.", "The joined cell has rearranged, moving an atom of Mg in MgPdF₆ by 1.8 Å, and another search could end elsewhere.", "Alone, the slab of MgPdF₆ has rearranged, moving an atom of Mg by 2.0 Å. Its bare levels are that slab's, and the work is measured against it."]}, "run_times": ["structure search with the learned potential PET-MAD and D3 (272 atoms): 894 s on 16 vCPUs (AMD EPYC).", "r²SCAN+rVV10 potentials and edges of a bulk crystal in our DFT code, 2 runs (8 to 24 atoms): 6 to 14 s each on 16 vCPUs (AMD EPYC, Intel Xeon).", "HSE06 band edges of a bulk crystal in our DFT code (8 atoms): 21 s on 16 vCPUs (Intel Xeon).", "HSE06 band edges of a bulk crystal in our DFT code (24 atoms): 9 s on 60 vCPUs (AMD EPYC).", "r²SCAN+rVV10 relaxation of a slab in our DFT code, 3 runs (128 to 272 atoms): 91 to 2,570 s each on 16 vCPUs (AMD EPYC, Intel Xeon).", "r²SCAN+rVV10 single point of a slab in our DFT code (272 atoms): 648 s on 60 vCPUs (AMD EPYC).", "r²SCAN+rVV10 single point of a slab in our DFT code, 2 runs (128 to 144 atoms): 150 to 170 s each on 16 vCPUs (AMD EPYC)."]}